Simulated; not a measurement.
{"property": "segregation of a dopant, solute or vacancy to a planar fault", "host": "Ir", "host_structure": "fcc", "fault": "intrinsic stacking fault on (1 1 1)", "guest": "interstitial N", "series": ["Interstitials at the intrinsic stacking fault on (1 1 1) in fcc Ir"], "definition": "A segregation energy is that of the cell with the guest at a site, less that with it at the reference, 9.4 Å from the fault's middle. A negative one means that the fault binds the guest.", "method": "r²SCAN, with plane waves and PAW, in a fixed periodic cell of 132 sites, in which the faults lie 24 Å apart and the guest 9.4 Å from its images. The learned potential PET-MAD, which knows no charge, relaxed 11 starts, in the empty spheres near the fault and far from it. r²SCAN relaxed every atom from 5 starts, among them the potential's lowest forms, keeping each start's symmetry. The plane waves faded out smoothly about a cutoff of 570 eV, with Gaussian smearing of 0.2 eV, and energies are taken to zero width. It was relaxed on 4×4×1 k-points, and its energy is on 7×7×2. The DFT code's search for lower electronic states ran on each final structure, on the coarser mesh, and included magnetic ones. PBEsol and RPBE repeated the main sites as single points on r²SCAN's structures, at 480 and 480 eV. The structures were scaled by 0.996 for PBEsol and 1.011 for RPBE, which brings the pure host to that functional's own volume. There is no spin–orbit coupling, and no vibration or temperature. Neighbours are listed out to 3.32 Å, or to 1.22 times the nearest one's distance if that is more.", "known_errors": "These segregation energies haven't been checked against measurements. Wider or longer cells, or denser k-meshes, moved the energies of ten substitutional solutes in nonmagnetic elemental metals by 0.005 eV (5%) on average, and at most by 0.02. Larger cells weren't tried in compounds. A search with three times the starts and no symmetry changed one of 13 cases drawn at random, none of them an interstitial, by over 0.01 eV. That was Ni in TiN, by 0.06, which can leave its site in several directions. A metal's expansion is an estimate, corrected by the finer mesh's stress and a guessed stiffness, and can differ by 0.05 Å from its relaxed structure's.", "segregation_energy_on_the_lowest_site_found_in_the_fault's_own_layers_eV": {"r2SCAN": -0.077, "PBEsol": -0.065, "RPBE": -0.06}, "agreement": "The methods agree on the sign. They span 0.017, or 25% of their mean size.", "sites": [{"height_ang": 0.47, "segregation_energy_eV": {"r2SCAN": 0.103}, "r2SCAN": {"neighbours_ang": "1 Ir at 1.890, 3 Ir at 1.908, 1 Ir at 2.932, 6 Ir at 3.157, 3 Ir at 3.210", "bader_charge_e": -0.91, "segregation_on_the_coarser_mesh_eV": 0.128}}, {"height_ang": 1.76, "segregation_energy_eV": {"r2SCAN": 0.167}, "r2SCAN": {"neighbours_ang": "1 Ir at 1.876, 3 Ir at 1.910, 1 Ir at 2.943, 6 Ir at 3.147, 3 Ir at 3.205", "bader_charge_e": -0.91, "segregation_on_the_coarser_mesh_eV": 0.173}}, {"height_ang": 2.72, "segregation_energy_eV": {"r2SCAN": -0.077, "PBEsol": -0.065, "RPBE": -0.06}, "r2SCAN": {"neighbours_ang": "4 Ir at 1.912, 6 Ir at 3.158, 3 Ir at 3.198, 3 Ir at 3.258", "bader_charge_e": -0.93, "segregation_on_the_coarser_mesh_eV": -0.043}}, {"height_ang": 3.91, "segregation_energy_eV": {"r2SCAN": 0.044}, "r2SCAN": {"neighbours_ang": "1 Ir at 1.898, 3 Ir at 1.907, 6 Ir at 3.185, 3 Ir at 3.197, 3 Ir at 3.227", "bader_charge_e": -0.94, "segregation_on_the_coarser_mesh_eV": 0.072}}, {"height_ang": 9.42, "role": "the reference", "stands_at_eV": 0.0, "r2SCAN": {"neighbours_ang": "1 Ir at 1.901, 3 Ir at 1.906, 6 Ir at 3.189, 3 Ir at 3.195, 3 Ir at 3.227", "bader_charge_e": -0.93}}], "relaxation_volume_at_the_reference_from_the_cell's_pressure_r2SCAN_ang3": 10.6, "clean_fault_r2SCAN": {"energy_mJ_per_m2": 437, "expansion_along_the_normal_ang": 0.01, "volume_for_each_site_ang3": 14.22}, "perfect_crystal_r2SCAN": {"space_group": "Fm-3m (225)", "unstrained_cell_to_which_the_indices_refer": {"a_ang": 3.845, "b_ang": 3.845, "c_ang": 3.845, "alpha": 90.0, "beta": 90.0, "gamma": 90.0}, "bulk_modulus_at_fixed_shape_and_sites_GPa": 377}, "structures_r2SCAN": {"about": "The atoms are those nearest the guest, in Å from it, with z along the fault's normal.", "cell_ang": [[8.157, -4.709, 0.0], [0.0, 9.419, 0.0], [0.0, 0.0, 24.431]], "at_a_height_of_2.72_ang": ["N 0.000 0.000 0.000", "Ir -1.542 -0.890 0.694", "Ir 0.000 1.780 0.694", "Ir 1.542 -0.890 0.694", "Ir 0.000 0.000 -1.913", "Ir 1.358 2.354 -1.608", "Ir 2.717 -0.001 -1.608", "Ir -1.359 -2.353 -1.608", "Ir 1.359 -2.353 -1.608", "Ir -2.717 -0.001 -1.608", "Ir -1.358 2.354 -1.608", "Ir 2.716 1.568 0.622", "Ir 0.000 -3.137 0.622", "Ir -2.716 1.568 0.622", "Ir -1.360 0.785 2.855", "Ir 0.000 -1.571 2.855", "Ir 1.360 0.785 2.855", "Ir -1.374 3.958 0.628", "Ir 2.741 -3.169 0.628", "Ir -1.420 -0.820 -3.914", "Ir 0.000 1.639 -3.914", "Ir 1.420 -0.820 -3.914", "Ir -2.744 -1.584 2.886", "Ir 2.744 -1.584 2.886", "Ir 0.000 3.168 2.886", "Ir 2.711 1.565 -3.852", "Ir 0.000 -3.131 -3.852", "Ir -2.711 1.565 -3.852", "Ir 4.073 2.352 -1.600", "Ir 0.000 -4.703 -1.600"], "at_the_reference": ["N 0.000 0.000 0.000", "Ir 0.000 0.000 -1.901", "Ir -1.548 -0.894 0.660", "Ir 0.000 1.788 0.660", "Ir 1.548 -0.894 0.660", "Ir 1.361 2.360 -1.658", "Ir 2.725 -0.001 -1.658", "Ir -1.363 -2.359 -1.658", "Ir 1.363 -2.359 -1.658", "Ir -2.725 -0.001 -1.658", "Ir -1.361 2.360 -1.658", "Ir 2.721 1.571 0.579", "Ir 0.000 -3.142 0.579", "Ir -2.721 1.571 0.579", "Ir -1.362 0.786 2.818", "Ir 0.000 -1.572 2.818", "Ir 1.362 0.786 2.818", "Ir -1.377 3.959 0.579", "Ir 2.740 -3.172 0.579", "Ir -1.390 0.803 -3.924", "Ir 0.000 -1.605 -3.924", "Ir 1.390 0.803 -3.924", "Ir -2.741 -1.582 2.849", "Ir 2.741 -1.582 2.849", "Ir 0.000 3.165 2.849", "Ir 4.074 2.352 -1.652", "Ir 0.000 -4.704 -1.652", "Ir -4.074 2.352 -1.652", "Ir -2.721 -1.571 -3.880", "Ir 2.721 -1.571 -3.880"]}, "run_times": ["r²SCAN relaxation of the perfect crystal, in the DFT code (1 atoms): 14 s on 8 vCPUs (AMD EPYC).", "r²SCAN relaxation of a fault, with single points of it and of the perfect crystal, in the DFT code, in which at least one calculation stopped for want of memory (11 atoms): 489 s on 16 vCPUs (AMD EPYC).", "a search of a guest's sites and forms on the learned potential PET-MAD (132 atoms): 54 s on 16 vCPUs (AMD EPYC).", "r²SCAN runs of the wide cell without a guest, in the DFT code, 2 runs (132 atoms): 161 to 470 s each on 16 vCPUs (AMD EPYC).", "r²SCAN relaxation and single point of a guest at one site, in the DFT code, 5 runs (133 atoms): 3,228 to 8,707 s each on 16 vCPUs (AMD EPYC, Intel Xeon).", "PBEsol search for the perfect crystal's volume, in the DFT code (1 atoms): 5 s on 8 vCPUs (AMD EPYC).", "PBEsol single points on r²SCAN's structures, in the DFT code, 2 runs (133 atoms): 957 to 1,172 s each on 16 vCPUs (Intel Xeon).", "RPBE search for the perfect crystal's volume, in the DFT code (1 atoms): 4 s on 8 vCPUs (AMD EPYC).", "RPBE single points on r²SCAN's structures, in the DFT code, 2 runs (133 atoms): 1,282 to 1,363 s each on 16 vCPUs (Intel Xeon)."]}